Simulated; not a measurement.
{"material": "C2/c PrNbO₄(22-1) on Pmn2₁ Cu₂MgSiSe₄(010)", "family": "junctions of semiconductors and insulators", "design": {"substrate": "Cu2MgSiSe4", "film": "PrNbO4", "fit": 1}, "method": "One abrupt interface between two stoichiometric slabs in vacuum, at 0 K, with the film strained to the substrate. Indices are on the axes of each space group's standard setting. Each crystal was relaxed beforehand in r²SCAN+rVV10 in VASP. The learned potential PET-MAD ranked its faces and endings, and with D3 chose the arrangement, and but for magnetic metals and some other magnets set the film's thinning and inner displacements and each slab's far face, which DFT holds as they are. r²SCAN+rVV10 in our DFT code (PAW, 480 eV, dipole correction) relaxed up to 6 Å on each side of the interface, and the same atoms of each slab alone, for up to three pairs of endings. The values are those of the pair with the highest work of separation less the cost of its two cuts, which is the potential's less what the bare slabs gain in DFT. Band edges are those of the unstrained bulk crystals in HSE06, plus any spin–orbit shift from r²SCAN in VASP, lined up by the atoms' potentials in each slab's middle, and followed to the interface along any field there.", "check_against_measurements": {"summary": "The valence offsets were compared with published measurements on 103 pairs, whatever face was measured, and the conduction offsets on 40, many of them derived from measured gaps. They were 0.91 and 0.93 eV off (root mean square). Half of the valence offsets were within 0.38 eV, but 19 missed by over 1 eV, and the worst by 3.9 eV. Sorted afterwards, those with a face that is said to be made neutral by a partly filled plane, or with a warning of a field, did no better than predicting no change, and those with a gap of over 6 eV were about 1.2 eV off. The work and the dipole are unchecked. About a fifth of the library was added after this comparison: most of its magnets, ordered alloys and semimetals, every crystal of over 24 atoms, and those with Pr, Nd or a noble gas.", "properties": {"valence offset": {"bar": "missed, with a mean error in a change of 0.92 eV, against a bar of 0.35 and 1.76 for predicting no change", "least_change_taken_as_resolved": "0.95 eV"}, "conduction offset": {"bar": "missed, with a mean error in a change of 0.70 eV, against a bar of 0.35 and 1.42 for predicting no change", "least_change_taken_as_resolved": "0.95 eV"}}}, "warnings": ["The 4f electrons of Pr are held in the core, as for a trivalent atom, by pslibrary's PAW files with an added f projector that was set by agreement with VASP.", "In real PrNbO₄, 4f levels can lie inside this gap, which may then be narrower by over 1 eV, with a higher valence edge, and neither code has them.", "Nothing tests how far the two crystals would react in time, or whether this interface could be grown. Other faces, endings or oxygen contents can give very different values."], "substrate": {"formula": "Cu2MgSiSe4", "space_group": "Pmn2_1", "lattice_lengths_A": [7.916, 6.763, 6.495], "face": "(010)", "cells_in_the_ending": 1, "outer_planes_before_relaxing": "Cu₂Se₂, MgSiSe at 1.1 Å, Se at 1.3 Å", "on_the_relaxed_bare_face": "each element's outermost atom lies at a depth of 0.0 Å for Se, 0.8 Å for Cu, 1.1 Å for Si and 1.3 Å for Mg", "hse06_gap_eV": 2.12, "r2scan_rvv10_gap_without_spin_orbit_coupling_eV": 1.35, "spin_orbit_coupling_included": true, "bare_ionisation_energy_eV": 5.67, "bare_electron_affinity_eV": 3.55}, "film": {"formula": "PrNbO4", "space_group": "C2/c", "lattice_lengths_A": [7.299, 11.378, 5.19], "face": "(22-1)", "cells_in_the_ending": 1, "outer_planes_before_relaxing": "O, O₃ at 1.1 Å, Pr₂Nb₂ at 1.7 Å, O₃ at 2.3 Å", "on_the_relaxed_bare_face": "each element's outermost atom lies at a depth of 0.0 Å for O, 1.7 Å for Nb and 1.8 Å for Pr", "note": "The lattice lengths are the unstrained crystal's, and the bare levels the strained film's.", "hse06_gap_eV": 5.24, "r2scan_rvv10_gap_without_spin_orbit_coupling_eV": 4.17, "spin_orbit_coupling_included": true, "bare_ionisation_energy_eV": 7.87, "bare_electron_affinity_eV": 2.64}, "fit": "1 cell of PrNbO₄(22-1) on 1 of Cu₂MgSiSe₄(010), with [1-10] along [001], in 51.4 Å² and 136 atoms; the film is strained by +1.9% and −4.3% in the plane and +2.8% along its normal", "values": {"valence_offset_eV": -2.65, "conduction_offset_eV": 0.47, "work_of_separation_J_per_m2": 0.8, "shortest_distance_across_A": 1.99, "interface_dipole_eV": -0.44, "alignment": "straddling (type I), with the lower conduction edge in Cu₂MgSiSe₄ and the higher valence edge in Cu₂MgSiSe₄"}, "standard_errors": {}, "definitions": {"valence_offset_eV": "The film's valence edge less the substrate's.", "conduction_offset_eV": "The film's conduction edge less the substrate's.", "work_of_separation_J_per_m2": "The energy to part the interface into two relaxed slabs, with the film still strained.", "shortest_distance_across_A": "The shortest distance between an atom of the substrate and one of the film.", "interface_dipole_eV": "How far joining raises the film's levels against the substrate's, from where a common vacuum level puts them."}, "search": ["the learned potential PET-MAD, with D3's dispersion, relaxed 32 placings, and has a work of separation of 0.79 J/m² for this one", "Cu₂MgSiSe₄ ends, before relaxing and in one cell of its face, in Cu₂Se₂, MgSiSe at 1.1 Å, Se at 1.3 Å", "PrNbO₄ ends, before relaxing and in one cell of its face, in O, O₃ at 1.1 Å, Pr₂Nb₂ at 1.7 Å, O₃ at 2.3 Å", "the potential has no spin, and was given La in place of Pr"], "other_endings": [], "bonding": "shortest distance across 1.99 Å (O–Mg, the film's atom first); contacts within 1.17 times their covalent radii and 0.7 Å of both atoms' shortest: O–Mg 1.9 per nm² at 1.99 Å, O–Cu 1.9 per nm² at 2.03 Å, Nb–Se 1.9 per nm² at 3.12 Å, Pr–Se 5.8 per nm² at 3.21–3.77 Å, Pr–Cu 1.9 per nm² at 3.77 Å", "structure": {"cell_A": [[6.495, 0.0, 0.0], [0.0, 7.916, 0.0], [0.0, 0.0, 60.48]], "symbols": "Se Se Cu Cu Se Si Mg Se Se Mg Si Se Cu Cu Se Se Se Se Cu Cu Se Si Mg Se Se Mg Si Se Cu Cu Se Se Se Se Cu Cu Se Si Mg Se Se Mg Si Se Cu Cu Se Se Se Se Cu Cu Se Si Mg Se Se Mg Si Se Cu Cu Se Se O O O O Nb Pr Pr Nb O O O O O O O O Nb Pr Pr Nb O O O O O O O O Nb Pr Pr Nb O O O O O O O O Nb Pr Pr Nb O O O O O O O O Nb Pr Pr Nb O O O O O O O O Nb Pr Pr Nb O O O O", "substrate_atoms": 64, "positions_from_the_learned_potential_A": [[0.75, 1.83, 7.64], [0.75, 6.09, 7.64], [2.92, 1.98, 8.46], [2.92, 5.93, 8.47], [4.2, 7.91, 8.61], [0.03, 0.0, 8.8], [0.15, 3.96, 8.98], [4.02, 3.96, 9.09], [0.71, 0.0, 11.01], [3.3, 7.92, 11.04], [3.3, 3.96, 11.26], [1.01, 3.96, 11.39], [6.49, 1.95, 12.21], [6.49, 5.96, 12.21], [4.1, 2.12, 12.35], [4.1, 5.8, 12.35], [0.86, 1.84, 14.48], [0.86, 6.08, 14.48], [3.24, 2.0, 14.62], [3.24, 5.91, 14.62], [4.26, 0.0, 15.47], [0.06, 0.0, 15.6], [0.08, 3.96, 15.75], [3.99, 3.96, 15.81], [0.74, 0.0, 17.78], [3.33, 0.0, 17.84], [3.3, 3.96, 17.99], [1.01, 3.96, 18.12], [6.49, 1.95, 18.97], [6.49, 5.96, 18.97], [4.1, 2.12, 19.11], [4.1, 5.8, 19.11], [0.86, 1.84, 21.24], [0.86, 6.08, 21.24], [3.24, 2.0, 21.38], [3.24, 5.91, 21.38], [4.26, 0.0, 22.23], [0.06, 0.0, 22.36], [0.08, 3.96, 22.51], [3.99, 3.96, 22.57], [0.74, 0.0, 24.55], [3.33, 0.0, 24.6], [3.3, 3.96, 24.75], [1.01, 3.96, 24.88], [6.49, 1.95, 25.73], [6.49, 5.96, 25.73], [4.1, 2.12, 25.87], [4.1, 5.8, 25.87], [0.86, 1.86, 27.98], [0.87, 6.12, 28.01], [3.26, 1.88, 28.15], [3.27, 5.98, 28.16], [4.22, 7.9, 29.21], [0.01, 0.04, 29.09], [0.19, 3.97, 29.29], [4.1, 3.92, 29.14], [0.84, 0.16, 31.2], [3.27, 7.76, 31.83], [3.62, 3.86, 31.35], [1.33, 3.95, 31.68], [0.19, 2.03, 32.54], [0.19, 5.95, 31.77], [4.31, 2.08, 32.52], [4.5, 5.6, 32.48], [3.22, 6.49, 52.84], [4.7, 4.08, 51.83], [0.55, 6.09, 51.71], [0.66, 2.75, 51.59], [6.34, 4.42, 51.14], [2.95, 2.6, 51.09], [6.24, 0.36, 51.05], [2.78, 6.43, 51.16], [2.03, 0.29, 50.83], [2.28, 4.65, 50.36], [4.47, 6.82, 50.35], [4.89, 2.01, 49.8], [6.13, 4.62, 49.3], [0.1, 0.07, 48.74], [2.39, 2.1, 48.73], [2.5, 6.66, 48.29], [1.77, 0.44, 47.98], [4.86, 6.3, 48.02], [1.59, 4.33, 47.92], [4.72, 2.3, 47.96], [3.96, 3.98, 47.57], [4.08, 0.67, 47.22], [6.41, 2.57, 47.26], [0.31, 5.92, 46.59], [1.56, 0.63, 46.14], [1.93, 3.93, 45.51], [4.26, 5.87, 45.56], [4.43, 2.57, 45.15], [3.63, 4.24, 44.82], [0.27, 2.22, 44.81], [3.49, 0.22, 44.76], [0.14, 6.12, 44.76], [5.83, 7.79, 44.42], [6.01, 4.5, 44.01], [1.83, 6.44, 44.07], [2.2, 1.82, 43.44], [3.45, 4.44, 42.98], [3.82, 7.74, 42.35], [6.15, 1.76, 42.41], [6.32, 6.38, 41.99], [5.52, 0.13, 41.67], [2.16, 6.03, 41.66], [5.38, 4.03, 41.61], [2.03, 2.02, 41.6], [1.23, 3.68, 41.27], [1.41, 0.39, 40.86], [3.72, 2.33, 40.91], [4.09, 5.63, 40.29], [5.34, 0.33, 39.83], [5.78, 3.65, 39.17], [1.59, 5.61, 39.22], [1.7, 2.24, 38.87], [0.99, 3.94, 38.48], [4.07, 1.94, 38.51], [0.78, 7.84, 38.44], [3.87, 5.81, 38.44], [3.16, 7.53, 38.06], [3.25, 4.13, 37.78], [5.57, 6.14, 37.74], [6.02, 1.54, 37.13], [0.85, 4.22, 36.64], [1.15, 7.33, 36.08], [3.32, 1.57, 36.07], [3.55, 5.93, 35.78], [2.87, 7.68, 35.41], [5.9, 5.8, 35.39], [2.68, 3.65, 35.22], [5.71, 1.78, 35.33], [4.99, 3.54, 35.28], [5.03, 0.06, 34.83], [0.83, 2.09, 34.5], [2.49, 7.63, 33.66]], "relaxed_positions_A": [[0.75, 1.83, 7.64], [0.75, 6.09, 7.64], [2.92, 1.98, 8.46], [2.92, 5.93, 8.47], [4.2, 7.91, 8.61], [0.03, 0.0, 8.8], [0.15, 3.96, 8.98], [4.02, 3.96, 9.09], [0.71, 0.0, 11.01], [3.3, 7.92, 11.04], [3.3, 3.96, 11.26], [1.01, 3.96, 11.39], [6.49, 1.95, 12.21], [6.49, 5.96, 12.21], [4.1, 2.12, 12.35], [4.1, 5.8, 12.35], [0.86, 1.84, 14.48], [0.86, 6.08, 14.48], [3.24, 2.0, 14.62], [3.24, 5.91, 14.62], [4.26, 0.0, 15.47], [0.06, 0.0, 15.6], [0.08, 3.96, 15.75], [3.99, 3.96, 15.81], [0.74, 0.0, 17.78], [3.33, 0.0, 17.84], [3.3, 3.96, 17.99], [1.01, 3.96, 18.12], [6.49, 1.95, 18.97], [6.49, 5.96, 18.97], [4.1, 2.12, 19.11], [4.1, 5.8, 19.11], [0.86, 1.84, 21.24], [0.86, 6.08, 21.24], [3.24, 2.0, 21.38], [3.24, 5.91, 21.38], [4.26, 0.0, 22.23], [0.06, 0.0, 22.36], [0.08, 3.96, 22.51], [3.99, 3.96, 22.57], [0.74, 0.0, 24.55], [3.33, 0.0, 24.6], [3.3, 3.96, 24.75], [1.01, 3.96, 24.88], [6.49, 1.95, 25.73], [6.49, 5.96, 25.73], [4.1, 2.12, 25.87], [4.1, 5.8, 25.87], [0.87, 1.88, 27.97], [0.88, 6.12, 28.01], [3.26, 1.89, 28.14], [3.27, 6.0, 28.15], [4.22, 7.91, 29.21], [0.01, 0.06, 29.08], [0.2, 3.98, 29.32], [4.1, 3.93, 29.16], [0.85, 0.19, 31.19], [3.29, 7.76, 31.85], [3.65, 3.88, 31.37], [1.36, 3.97, 31.73], [0.22, 2.03, 32.58], [0.24, 5.97, 31.78], [4.32, 2.08, 32.55], [4.54, 5.62, 32.5], [3.2, 6.46, 52.8], [4.68, 4.05, 51.8], [0.52, 6.06, 51.68], [0.64, 2.71, 51.56], [6.32, 4.38, 51.11], [2.92, 2.57, 51.06], [6.22, 0.32, 51.02], [2.75, 6.4, 51.13], [2.01, 0.26, 50.79], [2.26, 4.62, 50.32], [4.45, 6.79, 50.32], [4.87, 1.97, 49.76], [6.11, 4.59, 49.27], [0.08, 0.03, 48.7], [2.36, 2.07, 48.69], [2.48, 6.63, 48.26], [1.75, 0.41, 47.95], [4.84, 6.27, 47.98], [1.57, 4.3, 47.89], [4.7, 2.27, 47.93], [3.93, 3.95, 47.53], [4.06, 0.63, 47.19], [6.39, 2.54, 47.22], [0.29, 5.89, 46.56], [1.54, 0.59, 46.1], [1.91, 3.89, 45.47], [4.23, 5.83, 45.53], [4.41, 2.54, 45.11], [3.6, 4.2, 44.79], [0.25, 2.19, 44.78], [3.47, 0.19, 44.73], [0.12, 6.09, 44.72], [5.81, 7.76, 44.39], [5.99, 4.46, 43.98], [1.81, 6.41, 44.03], [2.18, 1.79, 43.41], [3.43, 4.41, 42.95], [3.8, 7.7, 42.32], [6.12, 1.73, 42.38], [6.3, 6.35, 41.96], [5.49, 0.1, 41.64], [2.14, 6.0, 41.63], [5.36, 4.0, 41.58], [2.01, 1.98, 41.57], [1.2, 3.65, 41.24], [1.38, 0.36, 40.82], [3.7, 2.3, 40.88], [4.07, 5.6, 40.25], [5.32, 0.3, 39.8], [5.75, 3.61, 39.15], [1.56, 5.59, 39.2], [1.68, 2.21, 38.83], [0.95, 3.91, 38.47], [4.04, 1.91, 38.5], [0.76, 7.82, 38.43], [3.83, 5.8, 38.42], [3.12, 7.52, 38.06], [3.23, 4.1, 37.76], [5.54, 6.12, 37.75], [5.99, 1.51, 37.14], [0.81, 4.2, 36.63], [1.11, 7.32, 36.07], [3.32, 1.56, 36.08], [3.5, 5.91, 35.79], [2.83, 7.68, 35.4], [5.83, 5.79, 35.44], [2.67, 3.63, 35.25], [5.68, 1.76, 35.34], [4.99, 3.53, 35.27], [5.0, 0.04, 34.83], [0.83, 2.08, 34.52], [2.47, 7.62, 33.65]], "largest_force_eV_per_A": 0.051}, "run_times": ["structure search with the learned potential PET-MAD and D3 (136 atoms): 265 s on 16 vCPUs (AMD EPYC).", "r²SCAN+rVV10 potentials and edges of a bulk crystal in our DFT code, 2 runs (12 to 16 atoms): 7 to 14 s each on 16 vCPUs (AMD EPYC).", "HSE06 band edges of a bulk crystal in our DFT code (16 atoms): 12 s on 16 vCPUs (Intel Xeon).", "HSE06 band edges of a bulk crystal in our DFT code (12 atoms): 40 s on 16 vCPUs (AMD EPYC).", "r²SCAN+rVV10 relaxation of a slab in our DFT code, 3 runs (64 to 136 atoms): 113 to 1,307 s each on 16 vCPUs (Intel Xeon).", "r²SCAN+rVV10 single point of a slab in our DFT code, 3 runs (64 to 136 atoms): 57 to 810 s each on 16 vCPUs (Intel Xeon)."]}